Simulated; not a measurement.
{"title": "Ordered monolayers of R–PO(OH)₂ (R = dodecyl) on bare hexagonal La₂O₃(0001)", "method": "Plane-wave PAW DFT in VASP 6.6.1, at 0 K with no vibrations. rev-vdW-DF2 relaxed the structures, and r²SCAN+rVV10, optB88-vdW and BEEF-vdW are single points on those. The three vdW-DFs use VASP's recommended PAW datasets at 500 eV, and r²SCAN+rVV10 harder ones at 600 eV. The single points have real-space projectors, a dipole correction and on a metal a finer mesh of k-points than the relaxations. Smearing is Gaussian, of 0.15 eV on a metal and otherwise 0.03, and energies are extrapolated to none. At each density, rigid molecules with extended chains were packed from random starts, the learned potential PET-MAD-S with D3 relaxed and varied the best of those, and DFT relaxed the lowest few. The free molecule is the lowest of up to four conformers, with its chain extended. A second search on the potential began from the lowest arrangements of the heads and their protons that it had found with ethyl tails.", "known_errors": "This kind of calculation missed our marks against measured monolayers, each of which was compared at its measured density, or else at the one with the lowest energy per molecule. For 33 layers the change of work function was off by 0.5 to 0.6 eV (69 to 87%, by the functional), mostly too negative, which is about as poor as guessing one value. Only 8 of those were measured from a clean face, and there rev-vdW-DF2 was off by 0.4 eV (56%). The tilts of 22 were off by 23° (109%), mostly too large. The thicknesses of 13 were off by 18%, and the densities of 18 by 19%, both mostly too small. The energies are unchecked. A second, harder search of 55 random layers found a packing over 0.1 eV lower for 3 of them, by up to 0.3 eV (16%). It moved their changes of work function, which depend strongly on the packing, by about 0.14 eV (12%) on average, and by up to 1.6 eV. Finer k-points moved 16 layers' energies by at most 0.02 eV (0.3% on average). The layer is a perfect crystal with at most three molecules in its cell, on a flat face. So small a cell can space the heads unevenly, which overstates a layer's crowding. A real layer has disordered chains, domains and pinholes, and may rebuild the face, as thiolates do on Cu, Ag and Au by binding adatoms. The search started from the stated form of the head, with acidic protons free to move, so another form may be lower. No barrier to forming the layer, or to its falling apart, was calculated. The energies leave out the entropy that a gas loses on binding, and any solvent, so they don't by themselves say which density forms. ", "face": {"name": "bare hexagonal La₂O₃(0001)", "made": "The slab was cut from the bulk crystal, with 2 layers of five planes, of which the lowest is held. Its back is bare and relaxed. It keeps the lattice constants of r²SCAN+rVV10, and was relaxed again in each layer's own cell."}, "molecule": {"formula": "C₁₂H₂₇O₃P", "smiles": "OP(=O)(O)CCCCCCCCCCCC", "R": "dodecyl"}, "equation": "R–PO(OH)₂ → RPO₃H* + H*", "notation": "* marks what is on the face, and a negative energy is downhill from the clean face and the gas. The H* is on one of the face's anions. A tilt is from the face's normal, and the thickness runs from the clean face's highest atom to each molecule's highest, both other than H, and is averaged over the cell's molecules. The change of work function is that of the vacuum level over the face, against that under the slab. It leaves out band bending.", "layers": [{"molecules_per_nm²": 4.99, "area_per_molecule_Å²": 20.0, "molecules_in_the_cell": 2, "k_points": "3×3", "energy_of_the_equation_per_molecule_eV": {"rev-vdW-DF2": -3.26, "r²SCAN+rVV10": -3.65, "optB88-vdW": -3.74}, "energy_per_area_in_rev-vdW-DF2_eV_per_nm²": -16.3, "thickness_Å": 17.4, "gauche_bonds_within_the_cell's_tails": 0, "each_molecule's_bonds_to_the_face_Å": ["O–La 2.40, O–La 2.56, O–La 3.22", "O–La 2.50, O–La 2.51, O–La 2.53, O–La 2.60, O–La 2.63, O–La 2.82, O–La 2.85"], "packings_relaxed_with_the_potential": 480, "DFT's_other_packings_above_it_eV_per_molecule": [0.07, 0.13], "notes_on_the_results": {"doubts": ["Protons moved as it relaxed. In each cell the molecules have given 3 to the face, where by the equation they give 2. The values are of the relaxed structure.", "One of the face's La has moved by 1.4 Å under the layer, and the values include that change of the face."]}}, {"molecules_per_nm²": 3.74, "area_per_molecule_Å²": 26.7, "molecules_in_the_cell": 2, "k_points": "2×3", "energy_of_the_equation_per_molecule_eV": {"rev-vdW-DF2": -4.39, "r²SCAN+rVV10": -4.79, "optB88-vdW": -4.94}, "energy_per_area_in_rev-vdW-DF2_eV_per_nm²": -16.4, "thickness_Å": 12.7, "gauche_bonds_within_the_cell's_tails": 0, "each_molecule's_bonds_to_the_face_Å": ["O–La 2.53, O–La 2.54, O–La 2.56, O–La 2.68, O–La 2.68", "O–La 2.55, O–La 2.57, O–La 2.61, O–La 2.66, O–La 2.66, O–La 2.68, O–La 2.79"], "packings_relaxed_with_the_potential": 480, "DFT's_other_packings_above_it_eV_per_molecule": [0.2], "notes_on_the_results": {"doubts": ["Protons moved as it relaxed. In each cell the molecules have given 4 to the face, where by the equation they give 2. The values are of the relaxed structure.", "One of the face's La has moved by 1.4 Å under the layer, and the values include that change of the face."]}}, {"molecules_per_nm²": 2.99, "area_per_molecule_Å²": 33.4, "molecules_in_the_cell": 2, "k_points": "2×3", "energy_of_the_equation_per_molecule_eV": {"rev-vdW-DF2": -4.45, "r²SCAN+rVV10": -4.85, "optB88-vdW": -4.99}, "energy_per_area_in_rev-vdW-DF2_eV_per_nm²": -13.3, "thickness_Å": 10.8, "gauche_bonds_within_the_cell's_tails": 0, "each_molecule's_bonds_to_the_face_Å": ["O–La 2.47, O–La 2.54, O–La 2.64, O–La 2.79, O–La 2.80, O–La 2.89, O–La 2.94", "O–La 2.56, O–La 2.59, O–La 2.60, O–La 2.63, O–La 2.69, O–La 2.73, O–La 3.04"], "packings_relaxed_with_the_potential": 461, "DFT's_other_packings_above_it_eV_per_molecule": [0.01], "notes_on_the_results": {"doubts": ["Protons moved as it relaxed. In each cell the molecules have given 4 to the face, where by the equation they give 2. The values are of the relaxed structure.", "One of the face's La has moved by 1.2 Å under the layer, and the values include that change of the face."]}}], "between_the_densities": {"molecules_per_nm²_with_the_lowest_energy_per_molecule": {"rev-vdW-DF2": 2.99, "r²SCAN+rVV10": 2.99, "optB88-vdW": 2.99, "BEEF-vdW": 2.99}, "one_density_is_within_0.05_eV_of_the_lowest_in_every_method": true, "energy_of_each_added_molecule_eV": {"from 2.99 to 3.74 per nm²": {"rev-vdW-DF2": -4.1, "r²SCAN+rVV10": -4.5, "optB88-vdW": -4.7, "BEEF-vdW": -3.0}}, "note": "An added molecule's energy is a small difference between two layers, which magnifies their errors several times."}, "structure_of_one_layer": {"molecules_per_nm²": 3.74, "cell_Å": [[-7.857, 0.0, 0.0], [0.0, -6.805, 0.0], [0.0, 0.0, 48.0]], "atoms_Å": ["O -3.93 -2.27 1.00 held", "La -5.89 -1.14 1.60 held", "O -1.97 -3.40 3.11 held", "La -3.93 -2.27 4.59 held", "O -5.90 -1.14 5.24 held", "O -3.98 -2.31 7.01", "La -5.91 -1.14 7.69", "O -0.36 -0.24 9.22", "La -3.92 -2.35 10.85", "O -5.94 -0.49 10.36", "O -0.00 -2.27 1.00 held", "La -1.97 -1.14 1.60 held", "O -5.90 -3.40 3.11 held", "La -0.00 -2.27 4.59 held", "O -1.97 -1.14 5.24 held", "O 0.03 -2.32 6.99", "La -1.95 -1.17 7.67", "O -3.66 -0.17 9.08", "La -0.16 -2.19 10.88", "O -2.10 -0.88 11.51", "O -1.97 -5.67 1.00 held", "La -3.93 -4.54 1.60 held", "O -0.00 0.00 3.11 held", "La -1.97 -5.67 4.59 held", "O -3.93 -4.54 5.24 held", "O -1.97 -5.59 7.08", "La -3.94 -4.51 7.76", "O -5.87 -3.16 9.08", "La -1.80 -5.47 10.64", "O -4.14 -4.70 10.64", "O -5.89 -5.67 1.00 held", "La -0.00 -4.54 1.60 held", "O -3.93 0.00 3.11 held", "La -5.90 -5.67 4.59 held", "O -0.00 -4.54 5.24 held", "O -5.90 -5.65 7.11", "La 0.00 -4.53 7.72", "O -1.98 -3.14 9.33", "La -5.74 -5.44 12.08", "O 0.38 -4.53 10.64", "O -9.95 -3.39 12.30", "P -10.33 -4.35 13.50", "O -11.86 -4.46 13.64", "O -9.63 -5.68 13.16", "C -9.65 -3.65 15.02", "C -9.83 -2.13 15.19", "C -9.66 -1.71 16.65", "C -9.69 -0.20 16.87", "C -9.61 0.18 18.35", "C -9.59 1.69 18.61", "C -9.53 2.06 20.10", "C -9.49 3.56 20.35", "C -9.46 3.94 21.83", "C -9.42 5.45 22.07", "C -9.40 5.83 23.55", "C -9.37 7.35 23.77", "H -4.40 0.13 9.67", "H -10.14 -4.19 15.84", "H -8.57 -3.92 15.07", "H -10.83 -1.82 14.83", "H -9.11 -1.59 14.55", "H -8.70 -2.11 17.05", "H -10.45 -2.19 17.26", "H -10.61 0.22 16.43", "H -8.85 0.28 16.32", "H -8.71 -0.28 18.81", "H -10.47 -0.27 18.89", "H -10.49 2.15 18.16", "H -8.72 2.14 18.09", "H -8.65 1.58 20.56", "H -10.41 1.62 20.61", "H -10.38 4.04 19.87", "H -8.61 4.00 19.84", "H -8.58 3.47 22.31", "H -10.34 3.51 22.34", "H -10.30 5.92 21.58", "H -8.54 5.88 21.56", "H -10.28 5.40 24.05", "H -8.52 5.37 24.03", "H -9.35 7.61 24.84", "H -10.27 7.82 23.33", "H -8.49 7.80 23.29", "O -7.18 -0.72 12.94", "P -5.96 -1.61 13.30", "O -6.11 -2.94 12.49", "O -4.64 -0.92 12.87", "C -5.93 -1.79 15.10", "C -5.81 -0.35 15.64", "C -5.74 -0.16 17.15", "C -5.68 1.33 17.46", "C -5.62 1.70 18.94", "C -5.58 3.21 19.16", "C -5.54 3.61 20.63", "C -5.51 5.12 20.85", "C -5.49 5.52 22.33", "C -5.48 7.03 22.56", "C -5.47 7.41 24.04", "C -5.47 8.92 24.27", "H -2.14 -0.64 12.47", "H -6.85 -2.28 15.45", "H -5.07 -2.42 15.39", "H -6.68 0.22 15.26", "H -4.91 0.12 15.19", "H -4.86 -0.68 17.57", "H -6.63 -0.61 17.64", "H -6.56 1.83 17.00", "H -4.80 1.77 16.94", "H -4.73 1.23 19.41", "H -6.50 1.27 19.46", "H -6.46 3.67 18.67", "H -4.70 3.63 18.64", "H -4.66 3.15 21.12", "H -6.42 3.19 21.15", "H -6.39 5.58 20.36", "H -4.62 5.55 20.34", "H -4.60 5.06 22.81", "H -6.37 5.08 22.83", "H -6.36 7.48 22.07", "H -4.59 7.47 22.06", "H -6.35 6.96 24.53", "H -4.59 6.96 24.53", "H -5.46 9.17 25.34", "H -6.36 9.39 23.82", "H -4.58 9.39 23.81", "H -6.80 -0.13 9.93", "H -6.23 -3.84 9.73"]}, "run_times": ["rev-vdW-DF2 relaxation of a molecule in VASP, with the learned potential PET-MAD-S choosing the steps, 4 runs (43 atoms): 391 to 605 s each on 32 vCPUs (AMD EPYC, Intel Xeon).", "single points of a molecule in VASP, in rev-vdW-DF2, optB88-vdW, BEEF-vdW (43 atoms): 412 s on 32 vCPUs (AMD EPYC).", "single points of a molecule in VASP, in r²SCAN+rVV10 (43 atoms): 683 s on 32 vCPUs (AMD EPYC).", "search over packings with the learned potential PET-MAD-S and D3, 33 runs (56 to 136 atoms): 528 to 1,993 s each on 32 vCPUs (AMD EPYC, Intel Xeon).", "rev-vdW-DF2 relaxation in VASP, with the learned potential PET-MAD-S choosing the steps, 7 runs (116 to 136 atoms): 1,192 to 1,948 s each on 32 vCPUs (AMD EPYC, Intel Xeon).", "rev-vdW-DF2 relaxation in VASP, with the learned potential PET-MAD-S choosing the steps, 6 runs (30 to 50 atoms): 948 to 5,305 s each on 16 vCPUs (AMD EPYC, Intel Xeon).", "single points in VASP, in rev-vdW-DF2, optB88-vdW, BEEF-vdW, 3 runs (116 to 136 atoms): 1,234 to 1,485 s each on 32 vCPUs (AMD EPYC).", "single points in VASP, in r²SCAN+rVV10, 6 runs (30 to 136 atoms): 832 to 6,563 s each on 32 vCPUs (AMD EPYC, Intel Xeon).", "single points in VASP, in rev-vdW-DF2, with spin, 3 runs (116 to 136 atoms): 725 to 1,878 s each on 32 vCPUs (AMD EPYC, Intel Xeon).", "single points in VASP, in rev-vdW-DF2, optB88-vdW, BEEF-vdW, 3 runs (30 to 50 atoms): 1,769 to 3,701 s each on 16 vCPUs (AMD EPYC, Intel Xeon).", "single points in VASP, with no result as it stopped with an error: 16,262 s on 32 vCPUs (Intel Xeon)."]}